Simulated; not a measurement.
{"series": "Mo clusters on bare AlN(10-10)", "what_changes": "the number of atoms", "about": "These values are gathered from the members' own records, and the series may have further members that aren't given here. A pair of members is compared in the methods that have both. The methods disagree on it if two put it in opposite orders, each by more than any stated margin, and it's otherwise too close to tell if one is within that margin. Signs are counted likewise. A percentage is null where the mean size is within the margin. Agreement between methods doesn't show that they're right.", "quantities": [{"quantity": "heaped less flat, for the whole cluster (positive if flat is lower), in eV", "methods_and_checks": ["Slab DFT in our DFT code, on the lowest flat and heaped clusters that a search with learned potentials and DFT found. Each semilocal method relaxed those, and any hybrid's or VASP's values are single points. A positive binding is a gain. One that breaks or much stretches a bond of the slab counts as reacted, and is used only where no other was found, or where most clusters react. A cluster is heaped if an atom sits on top of others, or stands over 1.2 Å above one and clearly further from the slab, so an upright one counts. Any other is called flat, and can be tilted, puckered or even three-dimensional. Either may be a saddle. This method missed our own marks against measurements. In r²SCAN+rVV10, dimers' binding on metals had a median error of 47% (0.09 eV; always guessing the measured median gives 34%), too strong in 6 of 14, with the right sign in 10 of 11 changes over 0.1 eV. Lone atoms' binding, nearly all on metals, had a median error of 26% (0.53 eV; always guessing the measured median gives 15%), too strong in 21 of 26, with the right sign in 48 of 62 changes over 0.1 eV. Whether the flat cluster of six is the lower gave the observed wetting in 50 of 59 pairs, and wrongly said 'wets' in 9 and 'does not wet' in 0, while guessing that metals alone are wetted gets 50. No nitride, silica or passivated face was among these. The search can miss a form's lowest cluster, and the slab, its mesh or a sheet's cell can be too small. A search of twice the effort from another seed, on 25 random pairs whose surface mostly stays intact, ended over 0.1 eV lower for 8 of 129 structures and as much higher for 1 (by at most 1.2 eV, or 11% of that one's binding against free atoms). It found 6 forms that the first hadn't, and missed 3. With a denser mesh (and a metal one layer thicker) or a wider sheet, the binding per atom of 12 clusters of four against free atoms moved by at most 0.09 eV (2%). Heaped less flat moved by at most 0.11 eV (10% of its mean size), but for one case whose new search missed the lowest heap, by 2.0 eV."], "members": [{"member": "2 atoms", "r²SCAN+rVV10": 1.78, "PBEsol": 2.12, "HSE06+D3(BJ)": 1.8}, {"member": "3 atoms", "r²SCAN+rVV10": 1.22, "PBEsol": 1.22, "rev-vdW-DF2": 1.23}, {"member": "4 atoms", "note": "Its flat form's atoms differ in height by 0.8 Å, so that form isn't a level layer. Its own record lists doubts.", "r²SCAN+rVV10": 0.78, "PBEsol": 0.64, "rev-vdW-DF2": 0.56, "HSE06+D3(BJ)": 0.92}, {"member": "5 atoms", "note": "Its own record lists doubts.", "r²SCAN+rVV10": 1.16, "PBEsol": 1.02, "rev-vdW-DF2": 0.94}, {"member": "6 atoms", "note": "Its flat form's atoms differ in height by 0.9 Å, so that form isn't a level layer. Its own record lists doubts.", "r²SCAN+rVV10": 0.89, "PBEsol": 0.69, "rev-vdW-DF2": 0.68, "HSE06+D3(BJ)": 1.01}], "agreement": {"margin": 0.05, "all methods": {"on_each_member's_sign": {"agree": 5, "disagree": 0}, "on_each_pair's_order": {"agree": 9, "disagree": 0, "too_close_to_tell": 1}}, "PBEsol against r²SCAN+rVV10": {"on_each_member's_sign": {"agree": 5, "disagree": 0}, "on_each_pair's_order": {"agree": 9, "disagree": 0, "too_close_to_tell": 1}, "mean_difference": -0.028, "mean_absolute_difference_as_percent_of_the_mean_size": 14.1, "mean_absolute_difference_in_changes_between_members_as_percent_of_their_mean_size": 52.4}, "rev-vdW-DF2 against r²SCAN+rVV10": {"on_each_member's_sign": {"agree": 4, "disagree": 0}, "on_each_pair's_order": {"agree": 6, "disagree": 0}, "mean_difference": -0.16, "mean_absolute_difference_as_percent_of_the_mean_size": 16.3, "mean_absolute_difference_in_changes_between_members_as_percent_of_their_mean_size": 44.0}, "HSE06+D3(BJ) against r²SCAN+rVV10": {"on_each_member's_sign": {"agree": 3, "disagree": 0}, "on_each_pair's_order": {"agree": 3, "disagree": 0}, "mean_difference": 0.0933, "mean_absolute_difference_as_percent_of_the_mean_size": 8.1, "mean_absolute_difference_in_changes_between_members_as_percent_of_their_mean_size": 12.0}}}, {"quantity": "binding of the last atom, against a lone adatom, in eV", "methods_and_checks": ["Slab DFT in our DFT code, on the lowest flat and heaped clusters that a search with learned potentials and DFT found. Each semilocal method relaxed those, and any hybrid's or VASP's values are single points. A positive binding is a gain. One that breaks or much stretches a bond of the slab counts as reacted, and is used only where no other was found, or where most clusters react. A cluster is heaped if an atom sits on top of others, or stands over 1.2 Å above one and clearly further from the slab, so an upright one counts. Any other is called flat, and can be tilted, puckered or even three-dimensional. Either may be a saddle. This method missed our own marks against measurements. In r²SCAN+rVV10, dimers' binding on metals had a median error of 47% (0.09 eV; always guessing the measured median gives 34%), too strong in 6 of 14, with the right sign in 10 of 11 changes over 0.1 eV. Lone atoms' binding, nearly all on metals, had a median error of 26% (0.53 eV; always guessing the measured median gives 15%), too strong in 21 of 26, with the right sign in 48 of 62 changes over 0.1 eV. Whether the flat cluster of six is the lower gave the observed wetting in 50 of 59 pairs, and wrongly said 'wets' in 9 and 'does not wet' in 0, while guessing that metals alone are wetted gets 50. No nitride, silica or passivated face was among these. The search can miss a form's lowest cluster, and the slab, its mesh or a sheet's cell can be too small. A search of twice the effort from another seed, on 25 random pairs whose surface mostly stays intact, ended over 0.1 eV lower for 8 of 129 structures and as much higher for 1 (by at most 1.2 eV, or 11% of that one's binding against free atoms). It found 6 forms that the first hadn't, and missed 3. With a denser mesh (and a metal one layer thicker) or a wider sheet, the binding per atom of 12 clusters of four against free atoms moved by at most 0.09 eV (2%). Heaped less flat moved by at most 0.11 eV (10% of its mean size), but for one case whose new search missed the lowest heap, by 2.0 eV."], "members": [{"member": "2 atoms", "r²SCAN+rVV10": 2.28, "PBEsol": 2.87, "rev-vdW-DF2": 2.86, "HSE06+D3(BJ)": 2.08}, {"member": "3 atoms", "r²SCAN+rVV10": 1.8, "PBEsol": 2.22, "rev-vdW-DF2": 2.12}, {"member": "4 atoms", "note": "Its flat form's atoms differ in height by 0.8 Å, so that form isn't a level layer. Its own record lists doubts.", "r²SCAN+rVV10": 2.12, "PBEsol": 2.38, "rev-vdW-DF2": 2.23}, {"member": "5 atoms", "note": "Its own record lists doubts.", "r²SCAN+rVV10": 2.47, "PBEsol": 2.86, "rev-vdW-DF2": 2.83}, {"member": "6 atoms", "note": "Its flat form's atoms differ in height by 0.9 Å, so that form isn't a level layer. Its own record lists doubts.", "r²SCAN+rVV10": 2.58, "PBEsol": 3.09, "rev-vdW-DF2": 2.97}], "agreement": {"margin": 0.05, "all methods": {"on_each_member's_sign": {"agree": 5, "disagree": 0}, "on_each_pair's_order": {"agree": 9, "disagree": 0, "too_close_to_tell": 1}}, "PBEsol against r²SCAN+rVV10": {"on_each_member's_sign": {"agree": 5, "disagree": 0}, "on_each_pair's_order": {"agree": 9, "disagree": 0, "too_close_to_tell": 1}, "mean_difference": 0.434, "mean_absolute_difference_as_percent_of_the_mean_size": 19.3, "mean_absolute_difference_in_changes_between_members_as_percent_of_their_mean_size": 40.8}, "rev-vdW-DF2 against r²SCAN+rVV10": {"on_each_member's_sign": {"agree": 5, "disagree": 0}, "on_each_pair's_order": {"agree": 9, "disagree": 0, "too_close_to_tell": 1}, "mean_difference": 0.352, "mean_absolute_difference_as_percent_of_the_mean_size": 15.6, "mean_absolute_difference_in_changes_between_members_as_percent_of_their_mean_size": 52.9}}}, {"quantity": "energy per atom over the bulk metal, in eV", "methods_and_checks": ["Slab DFT in our DFT code, on the lowest flat and heaped clusters that a search with learned potentials and DFT found. Each semilocal method relaxed those, and any hybrid's or VASP's values are single points. A positive binding is a gain. One that breaks or much stretches a bond of the slab counts as reacted, and is used only where no other was found, or where most clusters react. A cluster is heaped if an atom sits on top of others, or stands over 1.2 Å above one and clearly further from the slab, so an upright one counts. Any other is called flat, and can be tilted, puckered or even three-dimensional. Either may be a saddle. This method missed our own marks against measurements. In r²SCAN+rVV10, dimers' binding on metals had a median error of 47% (0.09 eV; always guessing the measured median gives 34%), too strong in 6 of 14, with the right sign in 10 of 11 changes over 0.1 eV. Lone atoms' binding, nearly all on metals, had a median error of 26% (0.53 eV; always guessing the measured median gives 15%), too strong in 21 of 26, with the right sign in 48 of 62 changes over 0.1 eV. Whether the flat cluster of six is the lower gave the observed wetting in 50 of 59 pairs, and wrongly said 'wets' in 9 and 'does not wet' in 0, while guessing that metals alone are wetted gets 50. No nitride, silica or passivated face was among these. The search can miss a form's lowest cluster, and the slab, its mesh or a sheet's cell can be too small. A search of twice the effort from another seed, on 25 random pairs whose surface mostly stays intact, ended over 0.1 eV lower for 8 of 129 structures and as much higher for 1 (by at most 1.2 eV, or 11% of that one's binding against free atoms). It found 6 forms that the first hadn't, and missed 3. With a denser mesh (and a metal one layer thicker) or a wider sheet, the binding per atom of 12 clusters of four against free atoms moved by at most 0.09 eV (2%). Heaped less flat moved by at most 0.11 eV (10% of its mean size), but for one case whose new search missed the lowest heap, by 2.0 eV."], "members": [{"member": "2 atoms", "r²SCAN+rVV10": 2.66, "PBEsol": 2.74, "rev-vdW-DF2": 2.57}, {"member": "3 atoms", "r²SCAN+rVV10": 2.44, "PBEsol": 2.48, "rev-vdW-DF2": 2.34}, {"member": "4 atoms", "note": "Its flat form's atoms differ in height by 0.8 Å, so that form isn't a level layer. Its own record lists doubts.", "r²SCAN+rVV10": 2.25, "PBEsol": 2.31, "rev-vdW-DF2": 2.2}, {"member": "5 atoms", "note": "Its own record lists doubts.", "r²SCAN+rVV10": 2.07, "PBEsol": 2.11, "rev-vdW-DF2": 1.99}, {"member": "6 atoms", "note": "Its flat form's atoms differ in height by 0.9 Å, so that form isn't a level layer. Its own record lists doubts.", "r²SCAN+rVV10": 1.93, "PBEsol": 1.94, "rev-vdW-DF2": 1.83}], "agreement": {"margin": 0.04, "all methods": {"on_each_member's_sign": {"agree": 5, "disagree": 0}, "on_each_pair's_order": {"agree": 10, "disagree": 0}}, "PBEsol against r²SCAN+rVV10": {"on_each_member's_sign": {"agree": 5, "disagree": 0}, "on_each_pair's_order": {"agree": 10, "disagree": 0}, "mean_difference": 0.046, "mean_absolute_difference_as_percent_of_the_mean_size": 2.0, "mean_absolute_difference_in_changes_between_members_as_percent_of_their_mean_size": 8.7}, "rev-vdW-DF2 against r²SCAN+rVV10": {"on_each_member's_sign": {"agree": 5, "disagree": 0}, "on_each_pair's_order": {"agree": 10, "disagree": 0}, "mean_difference": -0.084, "mean_absolute_difference_as_percent_of_the_mean_size": 3.7, "mean_absolute_difference_in_changes_between_members_as_percent_of_their_mean_size": 6.6}}}]}